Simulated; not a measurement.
{"formula": "Cm6OsO12", "space_group": "R-3", "property": "altermagnetism and spin splitting", "method": {"name": "r²SCAN", "program": "dft", "known_error": "Its classing of a given order agreed with a second analysis for all 137 antiferromagnets in our tests, so it is as sure as the calculated order and structure."}, "notes": ["These values belong to the calculated collinear order, which may well not be the real one, and another order would have others.", "The values leave out spin–orbit coupling.", "The remaining notes are on the crystal's structure and ground state.", "Nearly all the compounds of Cm from which the hull is built are copies of like elements' compounds, so a missing competing phase is likelier than usual.", "Without a U, r²SCAN can turn an insulating oxide or halide with moments into a metal.", "The magnetic orders were compared without spin–orbit coupling, which is strong on Os, and can change which is lowest.", "r²SCAN can give a metal moments that are too large, or that the real one lacks, and can choose the wrong order."], "caution": "The crystal's structure or ground state is in some doubt; see the notes after the results.", "values": {"is_altermagnet": false, "largest_spin_moment_within_a_sphere_μB": 6.21}, "structure": {"cell": {"a": 10.023, "c": 9.527}, "sites": [["Cm", "18f", 0.0483, 0.2585, 0.65], ["Os", "3a", 0, 0, 0], ["O", "18f", 0.0366, 0.2239, 0.4012], ["O", "18f", 0.0412, 0.1857, 0.8921]], "relaxed_in": "r²SCAN", "starting_structure": "a guess, made by putting other elements into another crystal's structure, with its cell estimated from like compounds, by learned potentials and a fit to DFT's volumes"}, "ground_state": {"method": "r²SCAN", "program": "dft", "energy_above_hull_meV_per_atom": 0, "magnetic_order": "antiferromagnetic"}, "notes_on_the_results": {"notes": ["In the calculated order, spins are parallel out to 3.65 Å, and opposed in all of the Cm–Cm pairs at 3.68 Å and in all at 3.72 Å. The real crystal's pattern can be another.", "It isn't an altermagnet, since a translation takes one spin's atoms to the other's, which makes the two spins' bands the same at every k-point. None of the orders that were searched is one.", "The remaining notes are on the crystal's structure and ground state.", "The ground state's Fermi level lies less than 0.1 eV below a gap of about 1.4 eV, with 2 holes between them for every 38 atoms.", "Spin–orbit coupling takes the ground state's density of states at the Fermi level from 0.67 to 0.51 per eV per atom. So large a change may come from a sharp peak, and is then unreliable."]}}